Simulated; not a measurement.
{"material": "Pmn2₁ Cu₃PSe₄(010) on P6₃/mmc SrAgP(0001)", "family": "junctions of semiconductors and insulators", "design": {"substrate": "SrAgP", "film": "Cu3PSe4", "fit": 1}, "method": "One abrupt interface between two stoichiometric slabs in vacuum, at 0 K, with the film strained to the substrate. Each crystal was relaxed beforehand in r²SCAN+rVV10 in VASP. The learned potential PET-MAD ranked its faces and endings, and with D3 chose the arrangement, and but for a ferromagnet set the film's thinning and inner displacements and each slab's far face, which DFT holds as they are. r²SCAN+rVV10 in our DFT code (PAW, 480 eV, dipole correction) relaxed up to 6 Å on each side of the interface, and the same atoms of each slab alone, for up to three pairs of endings. The values are those of the pair with the highest work of separation less what its two cuts cost in the potential. Band edges are those of the unstrained bulk crystals in HSE06, plus any spin–orbit shift from r²SCAN in VASP, lined up by the atoms' potentials in each slab's middle, and followed to the interface along any field there.", "check_against_measurements": {"summary": "The valence offsets were compared with published measurements on 103 pairs, whatever face was measured, and the conduction offsets on 40, many of them derived from measured gaps. They were 0.91 and 0.93 eV off (root mean square). Half of the valence offsets were within 0.38 eV, but 19 missed by over 1 eV, and the worst by 3.9 eV. Sorted afterwards, those with a face that is said to be made neutral by a partly filled plane, or with a warning of a field, did no better than predicting no change, and those with a gap of over 6 eV were about 1.2 eV off. The work and the dipole are unchecked. About a fifth of the library was added after this comparison: most of its magnets, ordered alloys and semimetals, every crystal of over 24 atoms, and those with Pr, Nd or a noble gas.", "properties": {"valence offset": {"bar": "missed, with a mean error in a change of 0.92 eV, against a bar of 0.35 and 1.76 for predicting no change", "least_change_taken_as_resolved": "0.95 eV"}, "conduction offset": {"bar": "missed, with a mean error in a change of 0.70 eV, against a bar of 0.35 and 1.42 for predicting no change", "least_change_taken_as_resolved": "0.95 eV"}}}, "known_limit": "Where a line on other endings gives only their values, their warnings weren't printed. Such an ending may have a field, charge in its bands, next to no gap or rearranged atoms, as about half of those in a test of junctions did.", "warnings": ["Nothing tests whether the two crystals would react, or whether this interface could be grown. Other faces, endings or oxygen contents can give very different values."], "caution": "Some of these results are doubtful; see the notes after them.", "substrate": {"formula": "SrAgP", "space_group": "P6_3/mmc", "lattice_lengths_A": [4.394, 4.394, 8.251], "face": "(0001)", "cells_in_the_ending": 2, "outer_planes_before_relaxing": "Sr, Ag₂P₂ at 2.1 Å", "hse06_gap_eV": 0.94, "spin_orbit_coupling_included": true, "bare_ionisation_energy_eV": 1.47, "bare_electron_affinity_eV": 0.52}, "film": {"formula": "Cu3PSe4", "space_group": "Pmn2_1", "lattice_lengths_A": [7.638, 6.639, 6.357], "face": "(010)", "cells_in_the_ending": 1, "outer_planes_before_relaxing": "Cu₂Se₂, CuPSe₂ at 1.2 Å", "hse06_gap_eV": 1.07, "spin_orbit_coupling_included": true, "bare_ionisation_energy_eV": 5.27, "bare_electron_affinity_eV": 4.2}, "fit": "2 cells of Cu₃PSe₄(010) on 6 of SrAgP(0001), with [100] along [01-10], in 100.3 Å² and 236 atoms; the film is strained by +3.7% and −0.4% in the plane and −1.0% along its normal", "values": {"valence_offset_eV": -0.9, "conduction_offset_eV": -0.77, "work_of_separation_J_per_m2": 0.91, "shortest_distance_across_A": 3.08, "interface_dipole_eV": 2.9, "alignment": "staggered (type II), with the lower conduction edge in Cu₃PSe₄ and the higher valence edge in SrAgP"}, "standard_errors": {"valence_offset_eV": 0.2, "conduction_offset_eV": 0.2}, "definitions": {"valence_offset_eV": "The film's valence edge less the substrate's.", "conduction_offset_eV": "The film's conduction edge less the substrate's.", "work_of_separation_J_per_m2": "The energy to part the interface into two relaxed slabs, with the film still strained.", "shortest_distance_across_A": "The shortest distance between an atom of the substrate and one of the film.", "interface_dipole_eV": "How far joining raises the film's levels against the substrate's, from where a common vacuum level puts them.", "standard_errors": "Rough allowances for tied endings, a field in a slab or charge in r²SCAN's bands. They aren't statistical, and leave out the method's own error."}, "search": ["the learned potential PET-MAD, with D3's dispersion, relaxed 32 placings of 2 pairs of endings, and has a work of separation of 0.98 J/m² for this one", "SrAgP(0001) is made neutral by a partly filled outer plane, and ends, before relaxing and in 2 cells of its face, in Sr, Ag₂P₂ at 2.1 Å", "Cu₃PSe₄ ends, before relaxing and in one cell of its face, in Cu₂Se₂, CuPSe₂ at 1.2 Å"], "other_endings": ["in the same DFT with SrAgP ending in AgP, Sr₂ at 2.1 Å, which ranks 0.09 J/m² behind: valence offset −0.50 eV, conduction offset −0.37 eV, dipole +0.22 eV and work of separation 0.94 J/m²"], "bonding": "shortest distance across 3.08 Å (Se–Sr, the film's atom first); contacts within 1.17 times their covalent radii and 0.7 Å of both atoms' shortest: Se–Sr 7.0 per nm² at 3.08–3.16 Å, Cu–Sr 4.0 per nm² at 3.43–3.63 Å", "structure": {"cell_A": [[-6.591, -3.805, 0.0], [6.591, -11.416, 0.0], [0.0, 0.0, 64.0]], "symbols": "Sr Ag P Ag P Sr Sr Ag P Ag P Sr Sr Ag P Ag P Sr Sr Ag P Ag P Sr Sr Ag P Ag P Sr Sr Ag P Ag P Sr Sr Ag P Ag P Sr Sr Ag P Ag P Sr Sr Ag P Ag P Sr Sr Ag P Ag P Sr Sr Ag P Ag P Sr Sr Ag P Ag P Sr Sr Ag P Ag P Sr Sr Ag P Ag P Sr Sr Ag P Ag P Sr Sr Ag P Ag P Sr Sr Ag P Ag P Sr Sr Ag P Ag P Sr Se Se Cu Cu Se P Cu Se Se Cu P Se Cu Cu Se Se Se Se Cu Cu Se P Cu Se Se Cu P Se Cu Cu Se Se Se Se Cu Cu Se P Cu Se Se Cu P Se Cu Cu Se Se Se Se Cu Cu Se P Cu Se Se Cu P Se Cu Cu Se Se Se Se Cu Cu Se P Cu Se Se Cu P Se Cu Cu Se Se Se Se Cu Cu Se P Cu Se Se Cu P Se Cu Cu Se Se Se Se Cu Cu Se P Cu Se Se Cu P Se Cu Cu Se Se Se Se Cu Cu Se P Cu Se Se Cu P Se Cu Cu Se Se", "substrate_atoms": 108, "positions_from_the_learned_potential_A": [[-2.11, -11.36, 6.79], [-0.12, -5.14, 8.25], [2.2, -6.34, 8.32], [-2.11, -8.83, 8.53], [-0.03, -10.17, 8.68], [4.36, -7.63, 10.54], [0.04, -7.59, 10.48], [2.2, -6.34, 12.57], [0.0, -5.07, 12.57], [0.0, -10.15, 12.57], [-2.2, -8.88, 12.57], [4.39, -7.61, 14.63], [0.0, -7.61, 14.63], [0.0, -5.07, 16.7], [2.2, -6.34, 16.7], [-2.2, -8.88, 16.7], [0.0, -10.15, 16.7], [4.39, -7.61, 18.76], [0.0, -7.61, 18.76], [2.2, -6.34, 20.82], [0.0, -5.07, 20.82], [0.0, -10.15, 20.82], [-2.2, -8.88, 20.82], [4.39, -7.61, 22.89], [0.0, -7.61, 22.89], [0.0, -5.07, 24.95], [2.2, -6.34, 24.95], [-2.2, -8.88, 24.95], [0.0, -10.15, 24.95], [4.35, -7.63, 27.07], [0.03, -7.58, 27.05], [2.28, -6.3, 29.23], [-0.04, -5.09, 29.08], [-0.08, -10.19, 29.0], [-2.17, -8.86, 28.8], [-0.0, -7.71, 31.0], [-4.31, -7.56, 6.79], [-2.31, -1.34, 8.25], [0.0, -2.54, 8.32], [-4.31, -5.02, 8.53], [-2.23, -6.36, 8.68], [2.16, -3.83, 10.54], [-2.15, -3.78, 10.48], [0.0, -2.54, 12.57], [-2.2, -1.27, 12.57], [-2.2, -6.34, 12.57], [-4.39, -5.07, 12.57], [2.2, -3.81, 14.63], [-2.2, -3.81, 14.63], [-2.2, -1.27, 16.7], [0.0, -2.54, 16.7], [-4.39, -5.07, 16.7], [-2.2, -6.34, 16.7], [2.2, -3.81, 18.76], [-2.2, -3.81, 18.76], [0.0, -2.54, 20.82], [-2.2, -1.27, 20.82], [-2.2, -6.34, 20.82], [-4.39, -5.07, 20.82], [2.2, -3.81, 22.89], [-2.2, -3.81, 22.89], [-2.2, -1.27, 24.95], [0.0, -2.54, 24.95], [-4.39, -5.07, 24.95], [-2.2, -6.34, 24.95], [2.16, -3.82, 27.11], [-2.17, -3.8, 27.08], [0.09, -2.5, 29.29], [-2.22, -1.3, 29.06], [-2.25, -6.4, 29.09], [-4.35, -5.06, 28.93], [-2.24, -3.87, 30.99], [0.09, -15.17, 6.79], [2.08, -8.95, 8.25], [4.39, -10.15, 8.32], [0.08, -12.64, 8.53], [2.16, -13.97, 8.68], [-0.03, -0.02, 10.54], [2.24, -11.39, 10.48], [4.39, -10.15, 12.57], [2.2, -8.88, 12.57], [2.2, -13.95, 12.57], [0.0, -12.68, 12.57], [0.0, 0.0, 14.63], [2.2, -11.42, 14.63], [2.2, -8.88, 16.7], [4.39, -10.15, 16.7], [0.0, -12.68, 16.7], [2.2, -13.95, 16.7], [0.0, 0.0, 18.76], [2.2, -11.42, 18.76], [4.39, -10.15, 20.82], [2.2, -8.88, 20.82], [2.2, -13.95, 20.82], [0.0, -12.68, 20.82], [0.0, 0.0, 22.89], [2.2, -11.42, 22.89], [2.2, -8.88, 24.95], [4.39, -10.15, 24.95], [0.0, -12.68, 24.95], [2.2, -13.95, 24.95], [-0.02, -0.03, 27.11], [2.24, -11.41, 27.04], [4.49, -10.09, 29.22], [2.17, -8.89, 28.98], [2.14, -13.99, 29.09], [0.04, -12.67, 28.8], [2.12, -11.35, 30.91], [-4.07, -4.57, 57.2], [-0.63, -2.59, 57.21], [1.5, -14.1, 56.32], [4.82, -12.19, 56.33], [5.76, -10.04, 56.4], [4.62, -8.04, 56.12], [1.26, -9.82, 55.94], [2.53, -12.03, 55.85], [0.91, -1.63, 53.99], [6.27, -10.92, 54.18], [2.97, -12.8, 53.78], [-2.48, -3.38, 53.7], [-0.31, -11.01, 52.83], [3.05, -9.07, 52.84], [0.97, -13.03, 52.76], [4.17, -11.2, 52.76], [-4.07, -4.53, 50.61], [-0.67, -2.57, 50.61], [1.39, -13.81, 50.52], [4.65, -11.94, 50.52], [5.77, -10.04, 49.58], [4.62, -8.05, 49.53], [1.33, -9.95, 49.4], [2.56, -12.07, 49.36], [0.9, -1.61, 47.43], [6.27, -10.91, 47.39], [2.97, -12.8, 47.27], [-2.47, -3.38, 47.21], [-0.3, -10.99, 46.27], [3.04, -9.06, 46.28], [0.97, -13.03, 46.19], [4.17, -11.2, 46.19], [-4.07, -4.53, 44.04], [-0.67, -2.57, 44.04], [1.39, -13.81, 43.94], [4.65, -11.94, 43.95], [5.77, -10.04, 43.01], [4.62, -8.05, 42.96], [1.33, -9.95, 42.83], [2.56, -12.07, 42.79], [0.9, -1.61, 40.86], [6.27, -10.91, 40.82], [2.97, -12.8, 40.69], [-2.47, -3.38, 40.64], [-0.3, -10.99, 39.7], [3.04, -9.06, 39.71], [0.97, -13.03, 39.61], [4.17, -11.2, 39.61], [-4.09, -4.51, 37.51], [-0.67, -2.53, 37.51], [1.4, -13.8, 37.39], [4.59, -11.95, 37.39], [5.77, -10.07, 36.51], [4.6, -8.1, 36.39], [1.23, -10.1, 35.63], [2.57, -12.14, 36.13], [-5.64, -5.43, 34.4], [-0.33, -14.55, 34.31], [3.14, -12.98, 34.14], [-2.27, -3.56, 34.13], [-0.09, -11.79, 33.61], [3.18, -9.6, 33.66], [1.32, -13.59, 32.89], [4.43, -11.54, 32.97], [-0.77, -10.27, 57.2], [2.66, -8.3, 57.21], [-1.79, -8.39, 56.32], [1.52, -6.48, 56.33], [2.47, -4.33, 56.4], [1.32, -2.33, 56.12], [-2.04, -4.11, 55.94], [-0.77, -6.33, 55.85], [4.21, -7.34, 53.99], [2.98, -5.21, 54.18], [-0.33, -7.09, 53.78], [0.82, -9.08, 53.7], [-3.61, -5.3, 52.83], [-0.24, -3.36, 52.84], [-2.33, -7.32, 52.76], [0.88, -5.49, 52.76], [-0.77, -10.24, 50.61], [2.62, -8.28, 50.61], [-1.9, -8.11, 50.52], [1.35, -6.24, 50.52], [2.47, -4.34, 49.58], [1.32, -2.34, 49.53], [-1.97, -4.24, 49.4], [-0.74, -6.36, 49.36], [4.2, -7.32, 47.43], [2.97, -5.2, 47.39], [-0.33, -7.1, 47.27], [0.82, -9.09, 47.21], [-3.59, -5.28, 46.27], [-0.25, -3.35, 46.28], [-2.33, -7.32, 46.19], [0.88, -5.49, 46.19], [-0.77, -10.24, 44.04], [2.62, -8.28, 44.04], [-1.9, -8.11, 43.94], [1.35, -6.24, 43.95], [2.47, -4.34, 43.01], [1.32, -2.34, 42.96], [-1.97, -4.24, 42.83], [-0.74, -6.36, 42.79], [4.2, -7.32, 40.86], [2.97, -5.2, 40.82], [-0.33, -7.1, 40.69], [0.82, -9.09, 40.64], [-3.59, -5.28, 39.7], [-0.25, -3.35, 39.71], [-2.33, -7.32, 39.61], [0.88, -5.49, 39.61], [-0.68, -10.26, 37.31], [2.57, -8.4, 37.34], [-1.86, -8.17, 37.4], [1.4, -6.31, 37.41], [2.51, -4.4, 36.49], [1.36, -2.4, 36.47], [-1.98, -4.22, 36.41], [-0.8, -6.24, 36.47], [4.24, -7.57, 34.23], [3.06, -5.31, 34.28], [-0.21, -7.23, 34.55], [0.92, -9.71, 33.17], [-3.39, -5.58, 33.82], [0.04, -3.65, 33.74], [-2.17, -7.42, 33.23], [0.95, -5.67, 33.18]], "relaxed_positions_A": [[-2.11, -11.36, 6.79], [-0.12, -5.14, 8.25], [2.2, -6.34, 8.32], [-2.11, -8.83, 8.53], [-0.03, -10.17, 8.68], [4.36, -7.63, 10.54], [0.04, -7.59, 10.48], [2.2, -6.34, 12.57], [0.0, -5.07, 12.57], [0.0, -10.15, 12.57], [-2.2, -8.88, 12.57], [4.39, -7.61, 14.63], [0.0, -7.61, 14.63], [0.0, -5.07, 16.7], [2.2, -6.34, 16.7], [-2.2, -8.88, 16.7], [0.0, -10.15, 16.7], [4.39, -7.61, 18.76], [0.0, -7.61, 18.76], [2.2, -6.34, 20.82], [0.0, -5.07, 20.82], [0.0, -10.15, 20.82], [-2.2, -8.88, 20.82], [4.39, -7.61, 22.89], [0.0, -7.61, 22.89], [0.0, -5.07, 24.95], [2.2, -6.34, 24.95], [-2.2, -8.88, 24.95], [0.0, -10.15, 24.95], [4.34, -7.63, 27.06], [0.03, -7.58, 27.02], [2.28, -6.28, 29.28], [-0.04, -5.09, 29.12], [-0.04, -10.16, 28.99], [-2.18, -8.87, 28.87], [-0.04, -7.73, 31.04], [-4.31, -7.56, 6.79], [-2.31, -1.34, 8.25], [0.0, -2.54, 8.32], [-4.31, -5.02, 8.53], [-2.23, -6.36, 8.68], [2.16, -3.83, 10.54], [-2.15, -3.78, 10.48], [0.0, -2.54, 12.57], [-2.2, -1.27, 12.57], [-2.2, -6.34, 12.57], [-4.39, -5.07, 12.57], [2.2, -3.81, 14.63], [-2.2, -3.81, 14.63], [-2.2, -1.27, 16.7], [0.0, -2.54, 16.7], [-4.39, -5.07, 16.7], [-2.2, -6.34, 16.7], [2.2, -3.81, 18.76], [-2.2, -3.81, 18.76], [0.0, -2.54, 20.82], [-2.2, -1.27, 20.82], [-2.2, -6.34, 20.82], [-4.39, -5.07, 20.82], [2.2, -3.81, 22.89], [-2.2, -3.81, 22.89], [-2.2, -1.27, 24.95], [0.0, -2.54, 24.95], [-4.39, -5.07, 24.95], [-2.2, -6.34, 24.95], [2.15, -3.82, 27.08], [-2.17, -3.79, 27.03], [0.08, -2.5, 29.32], [-2.21, -1.3, 29.1], [-2.23, -6.38, 29.08], [-4.37, -5.07, 28.94], [-2.28, -3.88, 31.03], [0.09, -15.17, 6.79], [2.08, -8.95, 8.25], [4.39, -10.15, 8.32], [0.08, -12.64, 8.53], [2.16, -13.97, 8.68], [-0.03, -0.02, 10.54], [2.24, -11.39, 10.48], [4.39, -10.15, 12.57], [2.2, -8.88, 12.57], [2.2, -13.95, 12.57], [0.0, -12.68, 12.57], [0.0, 0.0, 14.63], [2.2, -11.42, 14.63], [2.2, -8.88, 16.7], [4.39, -10.15, 16.7], [0.0, -12.68, 16.7], [2.2, -13.95, 16.7], [0.0, 0.0, 18.76], [2.2, -11.42, 18.76], [4.39, -10.15, 20.82], [2.2, -8.88, 20.82], [2.2, -13.95, 20.82], [0.0, -12.68, 20.82], [0.0, 0.0, 22.89], [2.2, -11.42, 22.89], [2.2, -8.88, 24.95], [4.39, -10.15, 24.95], [0.0, -12.68, 24.95], [2.2, -13.95, 24.95], [-0.03, -0.03, 27.08], [2.24, -11.41, 27.01], [4.49, -10.1, 29.27], [2.18, -8.88, 29.04], [2.16, -13.97, 29.08], [0.02, -12.67, 28.87], [2.1, -11.36, 30.94], [-4.07, -4.57, 57.24], [-0.63, -2.6, 57.25], [1.5, -14.1, 56.36], [4.82, -12.2, 56.37], [5.76, -10.05, 56.44], [4.62, -8.05, 56.16], [1.26, -9.83, 55.98], [2.52, -12.04, 55.89], [0.91, -1.64, 54.04], [6.27, -10.93, 54.22], [2.96, -12.81, 53.83], [-2.48, -3.38, 53.74], [-0.31, -11.02, 52.88], [3.05, -9.08, 52.88], [0.97, -13.04, 52.8], [4.17, -11.2, 52.8], [-4.07, -4.54, 50.65], [-0.67, -2.58, 50.66], [1.39, -13.82, 50.56], [4.65, -11.95, 50.56], [5.77, -10.05, 49.63], [4.62, -8.05, 49.57], [1.32, -9.96, 49.44], [2.55, -12.08, 49.41], [0.9, -1.62, 47.48], [6.27, -10.91, 47.44], [2.97, -12.81, 47.31], [-2.47, -3.39, 47.25], [-0.3, -11.0, 46.32], [3.04, -9.07, 46.32], [0.97, -13.04, 46.23], [4.17, -11.2, 46.23], [-4.07, -4.54, 44.08], [-0.67, -2.58, 44.08], [1.39, -13.82, 43.99], [4.65, -11.95, 43.99], [5.77, -10.05, 43.05], [4.62, -8.05, 43.0], [1.32, -9.96, 42.87], [2.55, -12.08, 42.83], [0.9, -1.62, 40.9], [6.27, -10.91, 40.86], [2.97, -12.81, 40.74], [-2.47, -3.39, 40.68], [-0.3, -11.0, 39.74], [3.04, -9.07, 39.75], [0.97, -13.04, 39.66], [4.17, -11.2, 39.66], [-4.09, -4.52, 37.55], [-0.69, -2.55, 37.56], [1.39, -13.82, 37.42], [4.6, -11.96, 37.42], [5.77, -10.08, 36.53], [4.6, -8.09, 36.39], [1.26, -10.03, 35.72], [2.55, -12.12, 36.2], [-5.63, -5.41, 34.43], [-0.28, -14.61, 34.35], [3.12, -12.96, 34.2], [-2.25, -3.52, 34.16], [-0.1, -11.8, 33.58], [3.17, -9.6, 33.69], [1.31, -13.6, 32.92], [4.43, -11.52, 33.03], [-0.77, -10.28, 57.24], [2.66, -8.31, 57.25], [-1.8, -8.4, 56.36], [1.52, -6.49, 56.37], [2.47, -4.34, 56.44], [1.32, -2.34, 56.16], [-2.04, -4.12, 55.98], [-0.77, -6.33, 55.89], [4.2, -7.35, 54.04], [2.98, -5.22, 54.22], [-0.33, -7.1, 53.83], [0.82, -9.09, 53.74], [-3.61, -5.31, 52.88], [-0.24, -3.37, 52.88], [-2.33, -7.33, 52.8], [0.88, -5.5, 52.8], [-0.77, -10.25, 50.65], [2.62, -8.29, 50.66], [-1.9, -8.11, 50.56], [1.35, -6.24, 50.56], [2.47, -4.34, 49.63], [1.32, -2.35, 49.57], [-1.97, -4.25, 49.44], [-0.74, -6.37, 49.41], [4.2, -7.33, 47.48], [2.97, -5.21, 47.44], [-0.33, -7.1, 47.31], [0.82, -9.1, 47.25], [-3.59, -5.29, 46.32], [-0.25, -3.36, 46.32], [-2.33, -7.33, 46.23], [0.88, -5.5, 46.23], [-0.77, -10.25, 44.08], [2.62, -8.29, 44.08], [-1.9, -8.11, 43.99], [1.35, -6.24, 43.99], [2.47, -4.34, 43.05], [1.32, -2.35, 43.0], [-1.97, -4.25, 42.87], [-0.74, -6.37, 42.83], [4.2, -7.33, 40.9], [2.97, -5.21, 40.86], [-0.33, -7.1, 40.74], [0.82, -9.1, 40.68], [-3.59, -5.29, 39.74], [-0.25, -3.36, 39.75], [-2.33, -7.33, 39.66], [0.88, -5.5, 39.66], [-0.68, -10.27, 37.35], [2.56, -8.42, 37.37], [-1.86, -8.19, 37.42], [1.41, -6.33, 37.44], [2.52, -4.41, 36.53], [1.36, -2.41, 36.51], [-2.0, -4.21, 36.44], [-0.8, -6.24, 36.53], [4.23, -7.56, 34.24], [3.07, -5.33, 34.29], [-0.2, -7.24, 34.61], [0.9, -9.72, 33.25], [-3.36, -5.55, 33.97], [0.06, -3.64, 33.79], [-2.16, -7.4, 33.31], [0.93, -5.68, 33.24]], "largest_force_eV_per_A": 0.052}, "notes_on_the_results": {"warnings": ["Alone, the slab of SrAgP has states deep in its gap, as a face that isn't fully reconstructed does. Its bare levels, the dipole and the work may therefore be far from a real surface's.", "In r²SCAN's narrower gaps the two crystals' bands overlap, so charge that passes between them may make the offsets too small."]}, "run_times": ["structure search with the learned potential PET-MAD and D3 (236 atoms): 561 s on 16 vCPUs (AMD EPYC).", "r²SCAN+rVV10 potentials and edges of a bulk crystal in our DFT code, 2 runs (6 to 16 atoms): 4 to 9 s each on 16 vCPUs (AMD EPYC).", "HSE06 band edges of a bulk crystal in our DFT code, 2 runs (6 to 16 atoms): 11 to 20 s each on 16 vCPUs (AMD EPYC, Intel Xeon).", "r²SCAN+rVV10 relaxation of a slab in our DFT code, 5 runs (108 to 236 atoms): 104 to 2,766 s each on 16 vCPUs (AMD EPYC).", "r²SCAN+rVV10 single point of a slab in our DFT code (236 atoms): 3,233 s on 60 vCPUs (Intel Xeon).", "r²SCAN+rVV10 single point of a slab in our DFT code (108 atoms): 465 s on 16 vCPUs (AMD EPYC).", "r²SCAN+rVV10 single point of a slab in our DFT code, 2 runs (108 to 128 atoms): 71 to 172 s each on 16 vCPUs (AMD EPYC).", "r²SCAN+rVV10 single point of a slab in our DFT code (236 atoms): 666 s on 60 vCPUs (AMD EPYC)."]}